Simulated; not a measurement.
{"title": "C dissolved in Ag, between its sites and at its vacancies", "series": ["C in elemental metals, at vacancies", "C in elemental metals, between the sites", "Light impurities in Ag, at vacancies", "Light impurities in Ag, between the sites"], "method": "Plane-wave PAW DFT in VASP 6.6.1, in a neutral periodic cell of the ideal crystal, of fixed size, with no spin–orbit coupling. The supercells have no spin, though PBEsol tested the guest's main structures for a moment. The learned potentials PET-MAD-S 1.6 and PET-OMat-S 1.0 proposed structures and shaped the optimiser's steps, and give none of the values. r²SCAN relaxed them with quicker settings: a coarse 2×2×2 k-mesh, a smearing of 0.2 eV, a cutoff of 400 eV, and softer PAW datasets, some with fewer semicore shells. Those also gave the guest's force constants, by central differences with the host held still. Its final energies are single points at 500 eV, with the recommended or harder datasets, on a 5×5×5 mesh in the coarse mesh's density (Harris's energy), extrapolated from a smearing of 0.1 eV to none. For those each structure was given any symmetry that it had within 0.1 Å, and stretched to those datasets' lattice, which was relaxed at 800 eV. r²SCAN+rVV10, PBEsol and RPBE gave single points at those structures on the coarse mesh, stretched to each one's own lattice (for r²SCAN+rVV10 only to first order, by the pressure), and take r²SCAN's correction for the mesh and its force constants. Each relaxed its own gases and elements.", "search": "Each potential relaxed the guest from starts all over the crystal and within 2.8 Å of each vacancy, and shook the lowest forms. r²SCAN screened the unlike low ones by single points, and relaxed the likeliest. A lower form can be missed, and the guest meets no other defect or guest. Twenty random cases were searched again, harder and from another seed but with the same potentials. They gave no lower interstitial, and one trap that was 0.04 eV lower. ", "definitions": "A solution energy is that of putting one guest atom in the crystal, in the lowest form found, and is positive where that costs energy. It's static unless it has the zero-point energies, of the guest and the gas alone. At a vacancy the guest may take the empty site or lie beside it, and the removed atom joins the host. A binding energy is that gained when an interstitial guest meets a vacancy that is already there. A solubility is the guests per host atom in equilibrium with 1 bar of each named gas, for an ideal gas and guests that don't meet. Above about −2 it only says how far the guest's activity must fall for the solution to be dilute, and any compound that the guest forms with the host would cap it. Values at a temperature count the guest's own harmonic vibrations and its equivalent places, but not the host's vibrations, expansion, melting or changes of phase, which can be worth a decade or two. A relaxation volume is the defect's swelling of the crystal at a fixed shape: the rise in the cell's pressure times its volume, over the bulk modulus for an even scaling of the perfect crystal. A free crystal's can differ much where the crystal is anisotropic or its atoms shift under pressure, and a small one even in sign. The strain energy is roughly what the even swelling would release, and hasn't been taken off.", "known_errors": "The main method was set against measurements of B, C, N or O in metals, few of which are the metals of chips: 4 heats of solution were off by 35% on average (0.32 eV, at worst 0.76, and 1 too high), and their changes between hosts by 29%, with the right sign in 3 of the 3 large ones; 3 heats of solution under −2 eV were off by 3% on average (0.18 eV, at worst 0.25, and 2 too high), and their changes between hosts by 15%, with the right sign in 2 of the 2 large ones; 3 solubilities were off by 1.6 decades on average (at worst 1.6, and 1 too high). That missed our marks for the heats of solution. Any other quantity here is unchecked. In tests, a still finer mesh moved solution and binding energies by up to 0.07 eV (6%) in eight cases, harder datasets at 600 eV by up to 0.04 eV (1%) in six, and a self-consistent density moved five solution energies by up to 0.03 eV (1%). Seventeen metals' vacancies were within 3% of a second program's. The fine mesh's own correction can be 0.6 eV (20 to 60%), so the other methods, which borrow it, aren't wholly independent. The cell's size wasn't tested. Relaxation volumes come from the coarse mesh, and were up to 12% off for five interstitials, and probably about 20% for copper's vacancy, though one doubtful test gave 50%.", "host": {"name": "Ag", "structure": "face-centred cubic", "space_group": "Fm-3m (225)", "r²SCAN lattice constants, Å": [4.106, 4.106, 4.106], "r²SCAN bulk modulus, under a uniform stretch with no relaxation, GPa": 104, "supercell": "108 sites, about 12 Å or more from their images"}, "forms": {"as an interstitial": {"solution energy, eV": {"from diamond": {"static": {"r²SCAN": 4.12, "r²SCAN+rVV10": 4.1, "PBEsol": 3.8, "RPBE": 4.01}}, "from CH₄, leaving H₂": {"static": {"r²SCAN": 5.47, "r²SCAN+rVV10": 5.32, "PBEsol": 5.09, "RPBE": 5.46}, "with zero-point energies": {"r²SCAN": 4.88, "r²SCAN+rVV10": 4.73, "PBEsol": 4.52, "RPBE": 4.89}}}, "agreement": "r²SCAN, r²SCAN+rVV10, PBEsol and RPBE put the static solution energy from diamond from 3.80 to 4.12 eV, a spread of 8% of r²SCAN's value.", "log₁₀ of the solubility in this form": {"under CH₄ and H₂": {"100 °C": {"r²SCAN": -62.7, "r²SCAN+rVV10": -60.7, "PBEsol": -57.8, "RPBE": -62.8}, "400 °C": {"r²SCAN": -32.3, "r²SCAN+rVV10": -31.2, "PBEsol": -29.6, "RPBE": -32.3}, "800 °C": {"r²SCAN": -17.9, "r²SCAN+rVV10": -17.2, "PBEsol": -16.2, "RPBE": -18.0}}}, "r²SCAN's lowest form": {"form": "The guest lies 2.05 Å from the nearest site, which is one of Ag.", "guest's nearest atoms' distances, Å": {"Ag": [2.18, 2.18, 2.18, 2.18, 2.18, 2.18]}, "guest's Bader charge, e": -0.69, "guest's Bader volume, Å³": 9.2, "quanta of the guest's vibrations, meV": [52, 52, 52], "relaxation volume, Å³": 7.1, "strain energy of the fixed cell, eV": 0.01, "atoms around the guest (x y z from it, Å)": "Ag 0.00 0.00 -2.18; Ag 0.00 0.00 2.18; Ag -2.18 0.00 0.00; Ag 2.18 0.00 0.00; Ag 0.00 -2.18 0.00; Ag 0.00 2.18 0.00; Ag -2.07 -2.07 -2.07; Ag -2.07 2.07 -2.07"}}, "at a vacancy": {"lone vacancy's formation energy, eV": {"r²SCAN": 0.8, "r²SCAN+rVV10": 0.94, "PBEsol": 0.94, "RPBE": 0.59}, "solution energy, with the making of the vacancy, eV": {"from diamond": {"static": {"r²SCAN": 4.86, "r²SCAN+rVV10": 4.99, "PBEsol": 4.73, "RPBE": 4.54}}, "from CH₄, leaving H₂": {"static": {"r²SCAN": 6.21, "r²SCAN+rVV10": 6.21, "PBEsol": 6.03, "RPBE": 5.99}, "with zero-point energies": {"r²SCAN": 5.62, "r²SCAN+rVV10": 5.62, "PBEsol": 5.45, "RPBE": 5.42}}}, "binding energy, eV": {"static": {"r²SCAN": 0.07, "r²SCAN+rVV10": 0.05, "PBEsol": 0.01, "RPBE": 0.06}, "with zero-point energies": {"r²SCAN": 0.06, "r²SCAN+rVV10": 0.05, "PBEsol": 0.01, "RPBE": 0.06}}, "agreement": "r²SCAN, r²SCAN+rVV10, PBEsol and RPBE put the static binding energy from 0.01 to 0.07 eV, a spread of 86% of r²SCAN's value.", "note": "The guest is hardly bound, or repelled, at the places tried near that vacancy, and one further off may bind it more.", "log₁₀ of the vacancies per host atom that would trap half of the guests": {"100 °C": {"r²SCAN": -1.8, "r²SCAN+rVV10": -1.5, "PBEsol": -1.0, "RPBE": -1.7}, "400 °C": {"r²SCAN": -1.4, "r²SCAN+rVV10": -1.2, "PBEsol": -1.0, "RPBE": -1.4}, "800 °C": {"r²SCAN": -1.2, "r²SCAN+rVV10": -1.1, "PBEsol": -0.9, "RPBE": -1.2}}, "log₁₀ of the solubility in this form, with vacancies in equilibrium": {"under CH₄ and H₂": {"100 °C": {"r²SCAN": -71.8, "r²SCAN+rVV10": -71.9, "PBEsol": -69.5, "RPBE": -69.1}, "400 °C": {"r²SCAN": -36.9, "r²SCAN+rVV10": -37.0, "PBEsol": -35.7, "RPBE": -35.4}, "800 °C": {"r²SCAN": -20.5, "r²SCAN+rVV10": -20.5, "PBEsol": -19.7, "RPBE": -19.6}}}, "in r²SCAN": {"form": "The guest lies 2.03 Å from the nearest site, which is one of Ag. Site with no atom of its own within 0.7 Å: Ag (3.5 Å from the guest).", "guest's nearest atoms' distances, Å": {"Ag": [2.16, 2.16, 2.16, 2.19, 2.19, 2.19]}, "guest's Bader charge, e": -0.69, "guest's Bader volume, Å³": 9.3, "quanta of the guest's vibrations, meV": [52, 52, 53], "relaxation volume, Å³": 2.3, "strain energy of the fixed cell, eV": 0.0, "atoms around the guest (x y z from it, Å)": "Ag 0.00 0.00 -2.16; Ag 0.00 2.16 0.00; Ag 2.16 0.00 0.00; Ag -0.03 -0.03 2.19; Ag -0.03 -2.19 0.03; Ag -2.19 -0.03 0.03; Ag -2.08 2.04 -2.04; Ag 2.04 -2.08 -2.04"}}}, "run_times": ["a perfect crystal, relaxed in r²SCAN in VASP, 4 runs (1 to 2 atoms): 24 to 101 s each on 32 vCPUs (AMD EPYC).", "a perfect crystal, relaxed in PBEsol in VASP, 3 runs (1 to 2 atoms): 40 to 52 s each on 32 vCPUs (AMD EPYC).", "a perfect crystal, relaxed in RPBE in VASP, 3 runs (1 to 2 atoms): 35 to 54 s each on 32 vCPUs (AMD EPYC, Intel Xeon).", "a perfect crystal, relaxed in r²SCAN+rVV10 in VASP, 3 runs (1 to 2 atoms): 68 to 155 s each on 32 vCPUs (AMD EPYC, Intel Xeon).", "a reference gas, relaxed in r²SCAN in VASP, with its vibrations, 2 runs (2 to 5 atoms): 197 to 443 s each on 16 vCPUs (AMD EPYC).", "a reference gas, relaxed in PBEsol in VASP, with its vibrations, 2 runs (2 to 5 atoms): 195 to 223 s each on 16 vCPUs (AMD EPYC).", "a reference gas, relaxed in RPBE in VASP, with its vibrations, 2 runs (2 to 5 atoms): 90 to 269 s each on 16 vCPUs (AMD EPYC, Intel Xeon).", "a reference gas, relaxed in r²SCAN+rVV10 in VASP, with its vibrations, 2 runs (2 to 5 atoms): 550 to 2,214 s each on 16 vCPUs (AMD EPYC).", "single points in r²SCAN and r²SCAN+rVV10 in VASP, with Bader charges by critic2, and r²SCAN's levels on the fine mesh, 6 runs (107 to 109 atoms): 1,618 to 2,558 s each on 32 vCPUs (AMD EPYC, Intel Xeon).", "a PBEsol single point in VASP, on the coarse mesh, 6 runs (107 to 109 atoms): 570 to 1,118 s each on 16 vCPUs (AMD EPYC, Intel Xeon).", "a RPBE single point in VASP, on the coarse mesh, 6 runs (107 to 109 atoms): 886 to 1,468 s each on 16 vCPUs (AMD EPYC, Intel Xeon).", "a search for forms and paths with the learned potential PET-MAD-S 1.6, which only proposes structures (109 atoms): 187 s on 8 vCPUs (Intel Xeon).", "a search for forms and paths with the learned potential PET-OMat-S 1.0, which only proposes structures (109 atoms): 501 s on 8 vCPUs (AMD EPYC).", "the choice of the next runs, with any further paths from the learned potential PET-MAD-S 1.6, 4 runs: 2 to 3 s each on 4 vCPUs (AMD EPYC).", "a r²SCAN single point in VASP, to screen a proposed structure, 9 runs (108 to 109 atoms): 570 to 967 s each on 16 vCPUs (AMD EPYC, Intel Xeon).", "a r²SCAN relaxation in VASP, with the guest's force constants, 4 runs (108 to 109 atoms): 1,507 to 2,069 s each on 32 vCPUs (AMD EPYC).", "a r²SCAN search for a saddle in VASP, with the guest's force constants and a descent to its ends, 2 runs (109 atoms): 3,089 to 3,671 s each on 32 vCPUs (AMD EPYC, Intel Xeon).", "PBEsol single points in VASP, with and without spin, 3 runs (108 to 109 atoms): 1,476 to 2,136 s each on 16 vCPUs (AMD EPYC, Intel Xeon).", "a search for single sites' forms with the learned potential PET-MAD-S 1.6, which only proposes structures (107 atoms): 158 s on 4 vCPUs (AMD EPYC).", "a search for single sites' forms with the learned potential PET-OMat-S 1.0, which only proposes structures (107 atoms): 83 s on 4 vCPUs (AMD EPYC).", "a r²SCAN relaxation in VASP (107 atoms): 1,580 s on 32 vCPUs (Intel Xeon).", "a search for the guest's forms at a vacancy with the learned potential PET-MAD-S 1.6, which only proposes structures (108 atoms): 210 s on 8 vCPUs (Intel Xeon).", "a search for the guest's forms at a vacancy with the learned potential PET-OMat-S 1.0, which only proposes structures (108 atoms): 133 s on 8 vCPUs (Intel Xeon)."]}